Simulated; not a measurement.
{"formula": "Nb(PF6)F4", "space_group": "P-1", "property": "effective masses", "method": {"name": "r²SCAN+rVV10 without spin–orbit coupling or phonons, as the bare bands' conductivity masses, averaged over each edge's carriers at 300 K", "program": "The DFT code and BoltzTraP2 26.3.1"}, "notes": ["A carrier's mass is the harmonic mean over directions.", "The distance to the next band is the least at one k-point, among the states within 0.1 eV of the edge.", "A density-of-states mass gives the effective density of states at 300 K, and can lie under the conductivity mass where a band isn't parabolic.", "Values are capped at 50 mₑ. A heavier mass is only rough, and the interpolation's noise can make it far too light.", "Coordinates of k are in the reciprocal axes of the conventional cell.", "The remaining notes are on the crystal's structure and ground state.", "The gap of a halide in r²SCAN+rVV10 is typically 25 to 35% too narrow, by our tests."], "caution": "Some of these results are doubtful; see the notes after them.", "structure": {"cell": {"a": 5.52, "b": 6.625, "c": 9.214, "alpha": 88.96, "beta": 72.94, "gamma": 78.21}, "sites": [["Nb", "2i", 0.1689, 0.3632, 0.2269], ["P", "2i", 0.4627, 0.262, 0.6919], ["F", "2i", 0.0071, 0.2097, 0.1401], ["F", "2i", 0.0943, 0.2792, 0.4233], ["F", "2i", 0.1592, 0.5963, 0.1163], ["F", "2i", 0.2233, 0.4571, 0.6622], ["F", "2i", 0.276, 0.1082, 0.7177], ["F", "2i", 0.3005, 0.8961, 0.2817], ["F", "2i", 0.3547, 0.549, 0.3383], ["F", "2i", 0.3609, 0.3424, 0.8651], ["F", "2i", 0.4393, 0.7795, 0.4849], ["F", "2i", 0.499, 0.2262, 0.1365]], "relaxed_in": "r²SCAN+rVV10", "starting_structure": "a guess, made by putting other elements into another crystal's structure, and relaxing or resizing it with learned potentials"}, "values": {"electron_mass_mₑ": 12, "electron_masses_by_direction_mₑ": {"along a": 4.4, "at 14° from the normal to the ab plane": "over 50", "at 17° from the normal to the ac plane": "over 50"}, "electron_density_of_states_mass_mₑ": 15, "effective_density_of_conduction_states_at_300_K_per_cm3": 1.4e+21, "conduction_bottom_at": "zone-boundary point k = (0, 0, 0.5)", "distance_to_the_next_conduction_band_eV": 0.0, "hole_mass_mₑ": "over 50", "hole_masses_by_direction_mₑ": {"at 7° from [110]": 41, "at 26° from the normal to the bc plane": "over 50", "at 15° from c": "over 50"}, "hole_density_of_states_mass_mₑ": 29, "effective_density_of_valence_states_at_300_K_per_cm3": 3.9e+21, "valence_top_at": "Γ", "distance_to_the_next_valence_band_eV": 0.0}, "ground_state": {"method": "r²SCAN+rVV10", "program": "dft", "energy_above_hull_meV_per_atom": 36, "magnetic_order": "none"}, "notes_on_the_results": {"notes": ["Electrons, whose edge lies at the zone-boundary point k = (0, 0, 0.5): 4.39 mₑ along a, 120 at 14° from the normal to the ab plane and 180 at 17° from the normal to the ac plane, with a harmonic mean of 12.4. Their density-of-states mass, with all bands and valleys, is 14.6 mₑ. At the edge's own wavevector, the next band lies 0.06 eV higher. Among the states within 0.1 eV of the edge, that vertical distance falls to zero.", "The valence band comes within 0.02 eV of its top at the zone-boundary point k = (0, 0, 0.5) too.", "Holes, whose edge lies at Γ: 40.6 mₑ at 7° from [110], 200 at 26° from the normal to the bc plane and 330 at 15° from c, with a harmonic mean of 92. Their band comes within 0.02 eV of that edge at the zone-boundary point k = (0, 0, 0.5), where the gap counts as direct. Their density-of-states mass, with all bands and valleys, is 28.7 mₑ. At the edge's own wavevector, the next band lies 0.06 eV lower. Among the states within 0.1 eV of the edge, that vertical distance falls to zero."], "on_the_method": {"known_error": "We have no test on bands as narrow as its electrons' and holes', whose masses depend strongly on the functional, and whose real carriers often hop as small polarons."}}, "run_times": {"this_property": ["r²SCAN+rVV10 single point with band energies, 4 runs (24 atoms, 32 k-points): from 12 s (bands at 98 k-points) to 24 s (bands at 320 k-points) on 16 vCPUs (AMD EPYC), summing to 75 s.", "BoltzTraP2, band interpolation and Boltzmann transport (24 atoms, 10 bands, 231 irreducible k-points): 5 s on 4 vCPUs (AMD EPYC).", "Together these used 20 vCPU-minutes."]}}